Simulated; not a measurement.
{"property": "how strain changes a point defect's energies", "host": "wurtzite GaN", "formula": "GaN", "defect": "Ir on a site of Ga", "symbol": "Ir_Ga", "method": "Plane-wave PAW DFT, in a supercell of 300 sites with one k-point at Γ, Gaussian smearing of 0.01 eV and no symmetry, at 0 K and without vibrations, dispersion or spin–orbit coupling. Each charge starts from its own lowest site, structure and spin, which a search of many sites, rebonded shapes and random moves had found in r²SCAN and HSE06, without strain. HSE06 relaxed the atoms to 0.005 eV/Å without strain, and to 0.01 at each strain of the series. DD-r²SCAN and r²SCAN each moved the atoms again, without strain. Each method has its own lattice and elastic constants, and its cutoff's middle is 510 eV in HSE06, 570 eV in DD-r²SCAN and 570 eV in r²SCAN. DD-r²SCAN is a dielectric-dependent global hybrid on r²SCAN, whose 18.4% of exact exchange is the inverse of r²SCAN's optical permittivity. G₀W₀ gives only the slope of the host's gap, on r²SCAN's orbitals and lattice and among 6×6×2 k-points, and warned that its gap or screening isn't converged. Each relaxed cell was searched for lower electronic states, with an open shell's net spin held. A strained one starts from the unstrained structure and magnetic order, so another form may come lower under strain. Dipoles come from the stress less the perfect supercell's, averaged over the defect's own symmetry. Charged formation energies have Kumagai and Oba's correction, with r²SCAN's static permittivity and its slope in the strain. Their dipoles take the band edge's own slope, in place of the program's estimated offset.", "known_error": "Against measurements, and as a share of their mean size, HSE06 missed the volumes of 12 dopants in Si, Ge, GaAs and diamond by 20% on average, the pressure shifts of 16 levels in Si, Ge, GaAs and InP by 19%, and the traceless dipoles of 6 defects in Si and diamond by 26%, with every clear sign right. Most of those levels' shifts are largely the band's own. No other host was checked, and so no oxide or nitride.", "definitions": "Strain and stress are positive in tension. The conventional cell's a lies along x and its b in the plane of x and y, and tensors are listed as xx, yy, zz, yz, xz and xy. The elastic dipole is minus the formation energy's slope in the strain, with the atoms' chemical potentials fixed. The relaxation volume is that energy's slope in the pressure, where 1 Å³ is 6.24 meV/GPa. It's the crystal's change of volume at a fixed number of sites. An atom's listed neighbours are only its nearest, and may leave out bonds that are over about a tenth longer. A charged defect's values depend on where its electrons go, and have the Fermi level tied to the valence band's top unless they name the conduction band. Where a strain splits either edge, dipoles and slopes take its mean, while the series takes the highest valence state and the lowest conduction one. Under biaxial strain the crystal is a film on the named plane with a free face, and under uniaxial stress a bar along the named direction with free sides, both by linear elasticity. Planes or directions that are alike in HSE06 are listed apart where another method tells them apart. They may be alike only by chance. Otherwise that method's state has less symmetry, or a slight distortion was averaged away in HSE06, and then which of them is singled out is arbitrary. Slopes are for the printed orientation under each equivalent plane or direction. The series takes at each sign the one that lowers the energy most, as if the defect could turn. Each charge is oriented and turned by itself, so the difference of two charges' printed slopes needn't be a level's. The values hold only for the printed form and its copies under the host's symmetry. Any form on an unlike site or along an unlike bond (basal instead of along c, or the reverse) wasn't strained, though it can lie close in energy and have slopes of the other sign.", "notes": ["By the search it can also take the charge -1, at which it wasn't strained.", "At a biaxial strain of -2% in HSE06, the charge +1 may have changed its form, as an atom moved 0.23 Å and its energy is 23 meV lower than the stresses account for.", "At some strains the program doubted the state or energy of the charge +1 (changed_orbitals).", "At a biaxial strain of -2% in HSE06, the charge 0 may have changed its form, as an atom moved 0.23 Å and its energy is 28 meV lower than the stresses account for."], "host_crystal": {"space_group": "P6_3mc", "a_b_c_Å": {"HSE06": [3.185, 3.185, 5.178], "DD-r²SCAN": [3.171, 3.171, 5.157], "r²SCAN": [3.184, 3.184, 5.184]}, "volume_per_atom_Å3": {"HSE06": 11.37, "DD-r²SCAN": 11.23, "r²SCAN": 11.38}, "bulk_modulus_GPa": {"HSE06": 199, "DD-r²SCAN": 209, "r²SCAN": 196}, "elastic_constants_in_HSE06_GPa": {"C11": 368, "C12": 134, "C13": 96, "C33": 402, "C44": 101, "C66": 117}, "band_gap_eV": {"HSE06": 3.22, "DD-r²SCAN": 3.81, "r²SCAN": 2.37}, "gap_under_pressure_meV_per_GPa": {"HSE06": 38.6, "DD-r²SCAN": 37.6, "r²SCAN": 35.7, "G₀W₀": 46.2}, "dipole_to_add_per_unit_charge_for_the_conduction_band_in_HSE06_eV": [5.9, 5.9, 11.2, 0.0, 0.0, 0.0]}, "states": [{"charge": 2, "net_spin_μB": 0, "structure_in_HSE06": {"point_group_within_0.1_Å": "3m", "in_words": "One Ir has 4 N at 1.91 to 1.97 Å, and lies on a site of Ga, which in the perfect crystal has 4 neighbours at a mean 1.95 Å.", "nearest_atoms_Å": ["Ir 0.00 0.00 0.00", "N 0.00 -1.83 -0.54", "N 1.59 0.92 -0.54", "N -1.59 0.92 -0.54", "N 0.00 0.00 1.97"]}, "Bader_charges_and_volumes_in_HSE06": "Ir +1.36 e and 14.7 Å³; the perfect host's Ga +1.69 e and 9.1 Å³; the perfect host's N -1.69 e and 13.7 Å³", "elastic_dipole_eV": {"HSE06": [8.5, 8.5, 1.2, 0.0, 0.0, 0.0], "DD-r²SCAN": [9.1, 9.1, 1.3, 0.0, 0.0, 0.0], "r²SCAN": [9.3, 9.3, 1.8, 0.0, 0.0, 0.0]}, "relaxation_volume_Å3": {"HSE06": 4.9, "DD-r²SCAN": 5.0, "r²SCAN": 5.6}, "relaxation_volume_with_the_Fermi_level_at_the_conduction_band_Å3": {"HSE06": 17.3, "DD-r²SCAN": 17.0, "r²SCAN": 17.0}, "slopes_of_the_formation_energy": {"meV_per_%_of_biaxial_strain": {"(0 0 1)": {"HSE06": -164, "DD-r²SCAN": -175, "r²SCAN": -178}}, "meV_per_%_of_strain_under_uniaxial_stress": {"[1 0 0], [1 1 0], [0 1 0]": {"HSE06": -56, "DD-r²SCAN": -59, "r²SCAN": -60}}}}, {"charge": 1, "net_spin_μB": 1, "structure_in_HSE06": {"point_group_within_0.04_Å": "m", "in_words": "One Ir has 4 N at 1.98 to 2.01 Å, and lies on a site of Ga, which in the perfect crystal has 4 neighbours at a mean 1.95 Å. The largest moments, in μB, are 0.57 on Ir and 0.11 on N.", "nearest_atoms_Å": ["Ir 0.00 0.00 0.00", "N 0.00 -1.91 -0.51", "N 1.59 1.06 -0.53", "N -1.59 1.06 -0.53", "N 0.00 0.03 2.01"]}, "Bader_charges_and_volumes_in_HSE06": "Ir +1.16 e and 15.8 Å³", "elastic_dipole_eV": {"HSE06": [4.3, 10.6, -0.5, -0.9, 0.0, 0.0], "DD-r²SCAN": [6.5, 9.9, -0.3, -0.2, -0.3, -2.9], "r²SCAN": [5.0, 11.2, 0.0, -0.8, 0.0, 0.0]}, "relaxation_volume_Å3": {"HSE06": 3.8, "DD-r²SCAN": 4.1, "r²SCAN": 4.4}, "relaxation_volume_with_the_Fermi_level_at_the_conduction_band_Å3": {"HSE06": 10.0, "DD-r²SCAN": 10.1, "r²SCAN": 10.1}, "slopes_of_the_formation_energy": {"meV_per_%_of_biaxial_strain": {"(0 0 1)": {"HSE06": -152, "DD-r²SCAN": -165, "r²SCAN": -162}}, "meV_per_%_of_strain_under_uniaxial_stress": {"[1 0 0]": {"HSE06": -10, "DD-r²SCAN": -33, "r²SCAN": -14}, "[1 1 0]": {"HSE06": -73, "DD-r²SCAN": -33, "r²SCAN": -75}, "[0 1 0]": {"HSE06": -73, "DD-r²SCAN": -101, "r²SCAN": -75}}}}, {"charge": 0, "net_spin_μB": 2, "structure_in_HSE06": {"point_group_within_0.04_Å": "m", "in_words": "One Ir has 4 N at 2.02 to 2.12 Å, and lies on a site of Ga, which in the perfect crystal has 4 neighbours at a mean 1.95 Å. The largest moments, in μB, are 1.22 on Ir, 0.17 on N, 0.13 on N and 0.13 on N.", "nearest_atoms_Å": ["Ir 0.00 0.00 0.00", "N 0.00 0.04 2.02", "N 1.74 -0.92 -0.57", "N -1.74 -0.92 -0.57", "N 0.00 2.04 -0.60"]}, "Bader_charges_and_volumes_in_HSE06": "Ir +0.93 e and 17.1 Å³", "elastic_dipole_eV": {"HSE06": [9.1, 7.0, 1.2, -0.9, 0.0, 0.0], "DD-r²SCAN": [10.2, 6.9, 2.1, -1.2, 0.0, 0.0], "r²SCAN": [9.8, 6.1, 2.3, -1.3, 0.0, 0.0]}, "relaxation_volume_Å3": {"HSE06": 4.6, "DD-r²SCAN": 4.9, "r²SCAN": 5.0}, "slopes_of_the_formation_energy": {"meV_per_%_of_biaxial_strain": {"(0 0 1)": {"HSE06": -155, "DD-r²SCAN": -161, "r²SCAN": -148}}, "meV_per_%_of_strain_under_uniaxial_stress": {"[1 0 0]": {"HSE06": -66, "DD-r²SCAN": -76, "r²SCAN": -74}, "[1 1 0], [0 1 0]": {"HSE06": -46, "DD-r²SCAN": -43, "r²SCAN": -38}}}}], "levels": [{"transition": "(+2/+1)", "above_the_valence_band_eV": {"HSE06": 1.37, "DD-r²SCAN": 1.53, "r²SCAN": 0.97}, "growth_of_its_distance_from_the_valence_band_meV_per_GPa": {"HSE06": -6, "DD-r²SCAN": -5, "r²SCAN": -7}, "growth_of_its_distance_from_the_conduction_band_meV_per_GPa": {"HSE06": 45, "DD-r²SCAN": 43, "r²SCAN": 43}}, {"transition": "(+1/0)", "above_the_valence_band_eV": {"HSE06": 1.94, "DD-r²SCAN": 2.11, "r²SCAN": 1.5}, "growth_of_its_distance_from_the_valence_band_meV_per_GPa": {"HSE06": 5, "DD-r²SCAN": 5, "r²SCAN": 3}, "growth_of_its_distance_from_the_conduction_band_meV_per_GPa": {"HSE06": 34, "DD-r²SCAN": 33, "r²SCAN": 32}}], "agreement_of_the_methods": "Each of the defect's volumes and slopes has 3 methods. Of the 18 that aren't close to zero, they agree on every sign, and their range is a median 10% of the largest size. They agree on the order of the charges' volumes.", "series_in_HSE06": {"hydrostatic_pressure": {"volume_change_%": [-1.5, 0.0, 1.5], "pressure_GPa": [3.09, 0.0, -2.88], "band_gap_eV": [3.341, 3.225, 3.11], "charge_+2": {"change_in_formation_energy_meV": [92, 0, -89], "the_same_at_the_conduction_band_meV": [324, 0, -319], "mean_distance_from_Ir_to_its_4_nearest_N_Å": [1.921, 1.926, 1.931]}, "charge_+1": {"change_in_formation_energy_meV": [73, 0, -70], "the_same_at_the_conduction_band_meV": [189, 0, -185], "mean_distance_from_Ir_to_its_4_nearest_N_Å": [1.983, 1.989, 1.995]}, "charge_0": {"change_in_formation_energy_meV": [87, 0, -84], "mean_distance_from_Ir_to_its_4_nearest_N_Å": [2.051, 2.059, 2.067]}, "(+2/+1)_above_the_valence_band_eV": [1.35, 1.369, 1.388], "(+1/0)_above_the_valence_band_eV": [1.953, 1.939, 1.924]}, "biaxial_strain_on_(0 0 1)": {"strain_%": [-2.0, -1.0, 0.0, 1.0, 2.0], "stress_GPa": [-9.77, -4.71, 0.0, 4.37, 8.4], "volume_change_per_unit_strain": 1.52, "band_gap_eV": [3.321, 3.282, 3.225, 3.094, 2.944], "rise_of_the_valence_top_beyond_its_mean_slope_meV": [15, 4, 0, 62, 137], "charge_+2": {"change_in_formation_energy_meV": [346, 169, 0, -44, -69], "the_same_at_the_conduction_band_meV": [538, 283, 0, -306, -631], "mean_distance_from_Ir_to_its_4_nearest_N_Å": [1.915, 1.92, 1.926, 1.932, 1.938]}, "charge_+1": {"change_in_formation_energy_meV": [232, 153, 0, -92, -173], "the_same_at_the_conduction_band_meV": [328, 210, 0, -223, -454], "mean_distance_from_Ir_to_its_4_nearest_N_Å": [1.973, 1.981, 1.989, 1.997, 2.005]}, "charge_0": {"change_in_formation_energy_meV": [201, 144, 0, -162, -326], "mean_distance_from_Ir_to_its_4_nearest_N_Å": [2.036, 2.048, 2.059, 2.069, 2.079]}, "(+2/+1)_above_the_valence_band_eV": [1.255, 1.353, 1.369, 1.321, 1.265], "(+1/0)_above_the_valence_band_eV": [1.908, 1.929, 1.939, 1.869, 1.787]}, "uniaxial_stress_along_[1 0 0]_unless_another_is_named": {"strain_%": [-1.0, 0.0, 1.0], "stress_GPa": [-3.15, 0.0, 3.02], "volume_change_per_unit_strain": 0.52, "band_gap_eV": [3.206, 3.225, 3.166], "rise_of_the_valence_top_beyond_its_mean_slope_meV": [39, 0, 36], "charge_+2": {"change_in_formation_energy_meV": [132, 0, 14], "the_same_at_the_conduction_band_meV": [94, 0, -104], "mean_distance_from_Ir_to_its_4_nearest_N_Å": [1.924, 1.926, 1.928]}, "charge_+1": {"direction": ["[1 0 0]", null, "[1 1 0]"], "change_in_formation_energy_meV": [46, 0, -59], "the_same_at_the_conduction_band_meV": [28, 0, -118], "mean_distance_from_Ir_to_its_4_nearest_N_Å": [1.986, 1.989, 1.992]}, "charge_0": {"direction": ["[1 1 0]", null, "[1 0 0]"], "change_in_formation_energy_meV": [38, 0, -71], "mean_distance_from_Ir_to_its_4_nearest_N_Å": [2.055, 2.059, 2.062]}, "(+2/+1)_above_the_valence_band_eV": [1.283, 1.369, 1.296], "(+1/0)_above_the_valence_band_eV": [1.93, 1.939, 1.927]}}, "run_times": ["HSE06 relaxation and search for lower states of the perfect supercell, in the DFT code (300 atoms): 44 s on one H100.", "HSE06 relaxation and search for lower states, in the DFT code, 3 runs (300 atoms): 2,704 to 5,657 s each on 32 vCPUs (AMD EPYC 9755).", "HSE06 relaxations and searches for lower states under strain of the perfect supercell, in the DFT code, 4 runs (300 atoms): 83 to 145 s each on one H200.", "HSE06 relaxations and searches for lower states under strain, in the DFT code, 3 runs (300 atoms): 8,432 to 29,501 s each on 32 vCPUs (AMD EPYC, Intel Xeon).", "HSE06 relaxation and search for lower states, in the DFT code, 2 runs (300 atoms): 95 to 96 s each on one H100.", "DD-r²SCAN relaxation and search for lower states of the perfect supercell, in the DFT code (300 atoms): 58 s on one H200.", "DD-r²SCAN relaxation and search for lower states, in the DFT code, 3 runs (300 atoms): 74 to 177 s each on one H100.", "r²SCAN relaxation and search for lower states of the perfect supercell, in the DFT code (300 atoms): 103 s on 32 vCPUs (AMD EPYC).", "r²SCAN relaxation and search for lower states, in the DFT code, 3 runs (300 atoms): 261 to 543 s each on 32 vCPUs (AMD EPYC, Intel Xeon)."]}